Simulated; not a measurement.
{"formula": "Y4RuIr3", "space_group": "I4/mmm", "property": "plasma frequency and Fermi velocity", "method": {"name": "r²SCAN", "program": "The DFT code and BoltzTraP2 26.3.1", "known_error": "In our tests on 28 metals, its plasma frequencies missed the measured ones by 13% in the median and were mostly too high, most of all in the magnets Fe and FeSn, at 1.7 and 2.6 times the measured."}, "notes": ["BoltzTraP2 interpolated the bands from 840 irreducible k-points. The sums over the Fermi surface are at 300 K, without spin–orbit coupling. The plasma frequency is Drude's, unscreened. All electrons are taken to have one mean free path λ, which isn't calculated. Correlations that make electrons heavier are left out."], "structure": {"cell": {"a": 4.822, "c": 13.628}, "sites": [["Y", "8g", 0, 0.5, 0.1243], ["Ru", "2a", 0, 0, 0], ["Ir", "2b", 0, 0, 0.5], ["Ir", "4e", 0, 0, 0.2489]], "relaxed_in": "r²SCAN", "starting_structure": "a guess, made by putting other elements into another crystal's structure, and relaxing or resizing it with learned potentials"}, "values": {"plasma_frequency_eV": 4.86, "rms_fermi_velocity_1e5_m_per_s": 7.34, "resistivity_times_mean_free_path_1e-16_ohm_m2": 16.4, "lowest_plasma_frequency_eV": 4.82, "highest_plasma_frequency_eV": 4.93, "resistivity_times_mean_free_path_along_best_axis_1e-16_ohm_m2": 15.9, "resistivity_times_mean_free_path_along_worst_axis_1e-16_ohm_m2": 17.3}, "ground_state": {"method": "r²SCAN", "program": "dft", "energy_above_hull_meV_per_atom": 20, "magnetic_order": "none"}, "notes_on_the_results": {"notes": ["The plasma frequency is 4.82 eV in the ab plane and 4.93 along c, with a root mean square of 4.86. On their own k-mesh, these sums have 0.33 states per eV and atom at the Fermi level.", "The resistivity times λ is 15.9 × 10⁻¹⁶ Ω m² in the ab plane and 17.3 along c, with a harmonic mean of 16.4."]}, "run_times": {"this_property": ["r²SCAN single point with band energies, 2 runs (8 atoms, 256 k-points): 16 s (bands at 60 k-points) and 21 s (bands at 153 k-points) on 4 vCPUs (AMD EPYC).", "r²SCAN single point with band energies, 5 runs (8 atoms, 256 k-points): from 8 s (bands at 338 k-points) to 18 s (bands at 840 k-points) on 16 vCPUs (AMD EPYC), summing to 64 s.", "BoltzTraP2, band interpolation and Boltzmann transport, 4 runs (8 atoms, 7 bands): from 12 s (338 irreducible k-points) to 17 s (840 irreducible k-points) on 4 vCPUs (AMD EPYC), summing to 57 s.", "Together these used 23 vCPU-minutes."]}}